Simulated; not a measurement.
{"formula": "Nb5ZnSn3", "space_group": "P6_3/mcm", "property": "plasma frequency and Fermi velocity", "method": {"name": "r²SCAN", "program": "The DFT code and BoltzTraP2 26.3.1", "known_error": "In our tests on 28 metals, its plasma frequencies missed the measured ones by 13% in the median and were mostly too high, most of all in the magnets Fe and FeSn, at 1.7 and 2.6 times the measured."}, "notes": ["BoltzTraP2 interpolated the bands from 2400 irreducible k-points. The sums over the Fermi surface are at 300 K, without spin–orbit coupling. The plasma frequency is Drude's, unscreened. All electrons are taken to have one mean free path λ, which isn't calculated. Correlations that make electrons heavier are left out."], "values": {"plasma_frequency_eV": 2.63, "rms_fermi_velocity_1e5_m_per_s": 2.77, "resistivity_times_mean_free_path_1e-16_ohm_m2": 22.8, "lowest_plasma_frequency_eV": 2.54, "highest_plasma_frequency_eV": 2.67, "resistivity_times_mean_free_path_along_best_axis_1e-16_ohm_m2": 22.2, "resistivity_times_mean_free_path_along_worst_axis_1e-16_ohm_m2": 24.0}, "structure": {"cell": {"a": 8.304, "c": 5.582}, "sites": [["Nb", "4d", "1/3", "2/3", 0], ["Nb", "6g", 0.2697, 0, 0.25], ["Zn", "2b", 0, 0, 0], ["Sn", "6g", 0.6131, 0, 0.25]], "relaxed_in": "r²SCAN", "starting_structure": "a guess, made by putting other elements into another crystal's structure, and relaxing or resizing it with learned potentials"}, "ground_state": {"method": "r²SCAN", "program": "dft", "energy_above_hull_meV_per_atom": 0, "magnetic_order": "none"}, "notes_on_the_results": {"notes": ["The plasma frequency is 2.67 eV in the ab plane and 2.54 along c, with a root mean square of 2.63. On their own k-mesh, these sums have 0.64 states per eV and atom at the Fermi level.", "The resistivity times λ is 22.2 × 10⁻¹⁶ Ω m² in the ab plane and 24.0 along c, with a harmonic mean of 22.8."]}, "run_times": {"this_property": ["r²SCAN single point with band energies, 13 runs (18 atoms, 175 k-points): from 6 s (bands at 35 k-points) to 89 s (bands at 800 k-points) on 16 vCPUs, summing to 7.2 min.", "BoltzTraP2, band interpolation and Boltzmann transport, 6 runs (18 atoms): from 3 s (8 bands, 35 irreducible k-points) to 54 s (9 bands, 2,400 irreducible k-points) on 4 vCPUs (AMD EPYC), summing to 76 s.", "Together these used 2.0 vCPU-hours."]}}